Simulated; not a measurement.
{"material": "P-4m2 CdZnTe₂(100) [zincblende (110)] on Pm-3m CsPbF₃(100)", "family": "junctions of semiconductors and insulators", "design": {"substrate": "CsPbF3", "film": "CdZnTe2", "fit": 1}, "method": "One abrupt interface between two stoichiometric slabs in vacuum, at 0 K, with the film strained to the substrate. Indices are on the axes of each space group's standard setting. Each crystal was relaxed beforehand in r²SCAN+rVV10 in VASP. The learned potential PET-MAD ranked its faces and endings, and with D3 chose the arrangement, and but for magnetic metals and some other magnets set the film's thinning and inner displacements and each slab's far face, which DFT holds as they are. r²SCAN+rVV10 in our DFT code (PAW, 480 eV, dipole correction) relaxed up to 6 Å on each side of the interface, and the same atoms of each slab alone, for up to three pairs of endings. The values are those of the pair with the highest work of separation less the cost of its two cuts, which is the potential's less what the bare slabs gain in DFT. Band edges are those of the unstrained bulk crystals in HSE06, plus any spin–orbit shift, lined up by the atoms' potentials in each slab's middle, and followed to the interface along any field there. The spin–orbit shifts of CsPbF₃ are HSE06's own, on that build. They're how far the whole zone's edges move, against the mean potential, when the coupling is turned on. The spin–orbit shifts of CdZnTe₂ are from r²SCAN in VASP.", "check_against_measurements": {"summary": "The valence offsets were compared with published measurements on 103 pairs, whatever face was measured, and the conduction offsets on 40, many of them derived from measured gaps. They were 0.91 and 0.93 eV off (root mean square). Half of the valence offsets were within 0.38 eV, but 19 missed by over 1 eV, and the worst by 3.9 eV. Sorted afterwards, those with a face that is said to be made neutral by a partly filled plane, or with a warning of a field, did no better than predicting no change, and those with a gap of over 6 eV were about 1.2 eV off. The work and the dipole are unchecked. About a fifth of the library was added after this comparison: most of its magnets, ordered alloys and semimetals, every crystal of over 24 atoms, and those with Pr, Nd or a noble gas.", "properties": {"valence offset": {"bar": "missed, with a mean error in a change of 0.92 eV, against a bar of 0.35 and 1.76 for predicting no change", "least_change_taken_as_resolved": "0.95 eV"}, "conduction offset": {"bar": "missed, with a mean error in a change of 0.70 eV, against a bar of 0.35 and 1.42 for predicting no change", "least_change_taken_as_resolved": "0.95 eV"}}}, "warnings": ["Under this face, CdZnTe₂'s ordered cell has planes with unlike shares of Cd and Zn, where a random alloy's are alike. So its bare levels and the values belong to this ordering and ending, and needn't be the alloy's.", "CdZnTe₂ is a small ordered cell, which stands for a crystal whose mixed atoms are usually disordered. Its gap and band edges may differ from a random one's by a few tenths of an eV.", "Nothing tests how far the two crystals would react in time, or whether this interface could be grown. Other faces, endings or oxygen contents can give very different values."], "caution": "Some of these results are doubtful; see the notes after them.", "substrate": {"formula": "CsPbF3", "space_group": "Pm-3m", "lattice_lengths_A": [4.801, 4.801, 4.801], "face": "(100)", "cells_in_the_ending": 1, "outer_planes_before_relaxing": "CsF, PbF₂ at 2.4 Å", "on_the_relaxed_bare_face": "each element's outermost atom lies at a depth of 0.0 Å for Cs, 0.0 Å for F and 2.3 Å for Pb", "hse06_gap_eV": 2.59, "r2scan_rvv10_gap_without_spin_orbit_coupling_eV": 3.04, "spin_orbit_coupling_included": true, "bare_ionisation_energy_eV": 3.72, "bare_electron_affinity_eV": 1.13}, "film": {"formula": "CdZnTe2", "space_group": "P-4m2", "lattice_lengths_A": [4.431, 4.431, 6.381], "face": "(100)", "cells_in_the_ending": 1, "outer_planes_before_relaxing": "CdTe, ZnTe at 2.2 Å", "on_the_relaxed_bare_face": "each element's outermost atom lies at a depth of 0.0 Å for Te, 0.8 Å for Cd and 2.3 Å for Zn", "note": "The lattice lengths are the unstrained crystal's, and the bare levels the strained film's.", "hse06_gap_eV": 1.53, "r2scan_rvv10_gap_without_spin_orbit_coupling_eV": 1.36, "spin_orbit_coupling_included": true, "bare_ionisation_energy_eV": 5.32, "bare_electron_affinity_eV": 3.79}, "fit": "5 cells of CdZnTe₂(100) on 6 of CsPbF₃(100), with [02-1] along [012], in 138.3 Å² and 220 atoms; the film is strained by +1.0% and −3.1% in the plane and +0.5% along its normal", "values": {"valence_offset_eV": -0.5, "conduction_offset_eV": -1.56, "work_of_separation_J_per_m2": 0.23, "shortest_distance_across_A": 2.14, "interface_dipole_eV": 1.1, "alignment": "staggered (type II), with the lower conduction edge in CdZnTe₂ and the higher valence edge in CsPbF₃"}, "standard_errors": {}, "definitions": {"valence_offset_eV": "The film's valence edge less the substrate's.", "conduction_offset_eV": "The film's conduction edge less the substrate's.", "work_of_separation_J_per_m2": "The energy to part the interface into two relaxed slabs, with the film still strained.", "shortest_distance_across_A": "The shortest distance between an atom of the substrate and one of the film.", "interface_dipole_eV": "How far joining raises the film's levels against the substrate's, from where a common vacuum level puts them."}, "search": ["the learned potential PET-MAD, with D3's dispersion, relaxed 32 placings of 4 pairs of endings, and has a work of separation of 0.24 J/m² for this one", "CsPbF₃ ends, before relaxing and in one cell of its face, in CsF, PbF₂ at 2.4 Å", "CdZnTe₂ ends, before relaxing and in one cell of its face, in CdTe, ZnTe at 2.2 Å", "CdZnTe₂'s indices are on its ordered cell's axes, and its (100) is the (110) face of its parent zincblende"], "other_endings": ["in the same DFT with CsPbF₃ ending in PbF₂, CsF at 2.4 Å, which ranks 0.04 J/m² behind: valence offset +0.42 eV, conduction offset −0.64 eV, dipole +1.00 eV and work of separation 0.21 J/m², with a bare ionisation energy of 4.74 eV for CsPbF₃ and Cd–F nearest across (its joined cell's furthest atom, of F, moved 0.90 Å; less sure, for a field in a slab)", "in the same DFT with CdZnTe₂ ending in ZnTe, CdTe at 2.2 Å, which ranks 0.10 J/m² behind: valence offset −1.42 eV, conduction offset −2.48 eV, dipole +0.26 eV and work of separation 0.13 J/m², with a bare ionisation energy of 5.40 eV for CdZnTe₂ and Te–F nearest across (its joined cell's furthest atom, of F, moved 0.93 Å; less sure, for a field in a slab and charge in r²SCAN's own bands)"], "bonding": "shortest distance across 2.14 Å (Cd–F, the film's atom first); contacts within 1.17 times their covalent radii and 0.7 Å of both atoms' shortest: Cd–F 0.7 per nm² at 2.14 Å, Te–Cs 5.1 per nm² at 3.67–4.21 Å, Cd–Cs 1.4 per nm² at 4.10–4.16 Å", "structure": {"cell_A": [[4.801, 9.603, 0.0], [-9.603, 9.603, 0.0], [0.0, 0.0, 53.76]], "symbols": "Pb F F Cs F Pb F F Cs F Pb F F Cs F Pb F F Cs F Pb F F Cs F Pb F F Cs F Pb F F Cs F Pb F F Cs F Pb F F Cs F Pb F F Cs F Pb F F Cs F Pb F F Cs F Pb F F Cs F Pb F F Cs F Pb F F Cs F Pb F F Cs F Pb F F Cs F Pb F F Cs F Pb F F Cs F Pb F F Cs F Pb F F Cs F Pb F F Cs F Pb F F Cs F Pb F F Cs F Zn Te Cd Te Zn Te Cd Te Zn Te Cd Te Zn Te Cd Te Zn Te Cd Te Zn Te Cd Te Zn Te Cd Te Zn Te Cd Te Zn Te Cd Te Zn Te Cd Te Zn Te Cd Te Zn Te Cd Te Zn Te Cd Te Zn Te Cd Te Zn Te Cd Te Zn Te Cd Te Zn Te Cd Te Zn Te Cd Te Zn Te Cd Te Zn Te Cd Te Zn Te Cd Te Zn Te Cd Te Zn Te Cd Te Zn Te Cd Te Zn Te Cd Te", "substrate_atoms": 120, "positions_from_the_learned_potential_A": [[-2.41, 7.2, 6.86], [-4.8, 7.2, 7.27], [-2.41, 4.8, 7.27], [-0.01, 14.4, 9.21], [-2.4, 7.2, 9.07], [-2.4, 7.2, 11.56], [-4.8, 7.2, 11.56], [-2.4, 4.8, 11.56], [-0.0, 14.4, 13.96], [-2.4, 7.2, 13.96], [-2.4, 7.2, 16.36], [-4.8, 7.2, 16.36], [-2.4, 4.8, 16.36], [-0.0, 14.4, 18.76], [-2.4, 7.2, 18.76], [-2.27, 7.21, 21.1], [-4.59, 7.08, 20.92], [-2.32, 4.87, 20.89], [-0.23, 14.59, 23.17], [-3.7, 7.15, 24.64], [-2.41, 12.0, 6.86], [-4.8, 12.0, 7.27], [-2.41, 9.61, 7.27], [-4.81, 9.6, 9.21], [-2.4, 12.0, 9.07], [-2.4, 12.0, 11.56], [-4.8, 12.0, 11.56], [-2.4, 9.6, 11.56], [-4.8, 9.6, 13.96], [-2.4, 12.0, 13.96], [-2.4, 12.0, 16.36], [-4.8, 12.0, 16.36], [-2.4, 9.6, 16.36], [-4.8, 9.6, 18.76], [-2.4, 12.0, 18.76], [-2.34, 11.96, 21.19], [-4.69, 12.15, 21.21], [-2.65, 9.51, 20.88], [-4.86, 9.48, 23.39], [-2.32, 12.46, 23.48], [-2.41, 16.8, 6.86], [-4.8, 16.8, 7.27], [-2.41, 14.41, 7.27], [-4.81, 14.4, 9.21], [-2.4, 16.8, 9.07], [-2.4, 16.81, 11.56], [-4.8, 16.81, 11.56], [-2.4, 14.4, 11.56], [-4.8, 14.4, 13.96], [-2.4, 16.81, 13.96], [-2.4, 16.81, 16.36], [-4.8, 16.81, 16.36], [-2.4, 14.4, 16.36], [-4.8, 14.4, 18.76], [-2.4, 16.81, 18.76], [-2.4, 16.75, 21.15], [-4.71, 16.87, 21.04], [-2.45, 14.34, 20.9], [-4.69, 14.25, 23.47], [-2.67, 16.45, 23.46], [-7.21, 12.0, 6.86], [-0.0, 2.4, 7.27], [-7.21, 9.61, 7.27], [4.8, 9.6, 9.21], [-7.21, 12.0, 9.07], [-7.2, 12.0, 11.56], [-0.0, 2.4, 11.56], [-7.2, 9.6, 11.56], [0.0, 0.0, 13.96], [-7.2, 12.0, 13.96], [-7.2, 12.0, 16.36], [-0.0, 2.4, 16.36], [-7.2, 9.6, 16.36], [0.0, 0.0, 18.76], [-7.2, 12.0, 18.76], [-7.12, 12.03, 21.19], [0.11, 2.12, 21.04], [-7.07, 9.59, 21.25], [-9.41, 9.51, 23.26], [-7.18, 12.15, 23.55], [2.39, 7.2, 6.86], [-0.0, 7.2, 7.27], [2.39, 4.8, 7.27], [-0.01, 4.8, 9.21], [2.4, 7.2, 9.07], [2.4, 7.2, 11.56], [0.0, 7.2, 11.56], [2.4, 4.8, 11.56], [-0.0, 4.8, 13.96], [2.4, 7.2, 13.96], [2.4, 7.2, 16.36], [0.0, 7.2, 16.36], [2.4, 4.8, 16.36], [-0.0, 4.8, 18.76], [2.4, 7.2, 18.76], [2.21, 7.27, 21.21], [0.05, 7.19, 20.39], [2.17, 4.85, 21.12], [0.09, 4.5, 23.26], [0.89, 7.46, 23.14], [2.39, 12.0, 6.86], [-0.0, 12.0, 7.27], [2.39, 9.61, 7.27], [-0.01, 9.6, 9.21], [2.4, 12.0, 9.07], [2.4, 12.0, 11.56], [-0.0, 12.0, 11.56], [2.4, 9.6, 11.56], [-0.0, 9.6, 13.96], [2.4, 12.0, 13.96], [2.4, 12.0, 16.36], [-0.0, 12.0, 16.36], [2.4, 9.6, 16.36], [-0.0, 9.6, 18.76], [2.4, 12.0, 18.76], [-2.32, 2.36, 21.19], [0.11, 12.02, 21.38], [2.29, 9.65, 20.83], [0.23, 10.22, 23.98], [2.84, 11.47, 23.49], [-2.68, 9.9, 46.07], [-0.24, 9.81, 46.9], [0.45, 8.44, 44.54], [-3.55, 11.62, 44.35], [-2.87, 10.26, 42.19], [-0.27, 9.87, 42.19], [0.49, 8.35, 39.97], [-3.52, 11.55, 39.97], [-2.87, 10.26, 37.74], [-0.27, 9.87, 37.74], [0.49, 8.35, 35.52], [-3.52, 11.55, 35.51], [-2.87, 10.26, 33.29], [-0.27, 9.87, 33.29], [0.5, 8.37, 31.08], [-3.5, 11.53, 31.04], [-2.93, 10.26, 28.77], [-0.28, 9.91, 28.84], [0.73, 7.9, 27.27], [-3.42, 11.41, 26.46], [-5.56, 15.66, 46.07], [-3.12, 15.57, 46.9], [-2.44, 14.2, 44.54], [3.18, 7.78, 44.35], [-5.75, 16.02, 42.19], [-3.15, 15.63, 42.19], [-2.39, 14.11, 39.97], [3.21, 7.71, 39.97], [-5.75, 16.02, 37.74], [-3.15, 15.63, 37.74], [-2.39, 14.11, 35.52], [3.21, 7.71, 35.51], [-5.75, 16.02, 33.29], [-3.15, 15.63, 33.29], [-2.4, 14.09, 31.1], [3.21, 7.67, 31.02], [-5.74, 16.02, 28.75], [-3.15, 15.62, 28.85], [-2.1, 13.69, 27.19], [3.31, 7.54, 26.42], [1.16, 11.82, 46.07], [-1.2, 2.13, 46.9], [-0.51, 0.76, 44.54], [0.3, 13.54, 44.35], [0.97, 12.18, 42.19], [-1.23, 2.19, 42.19], [-0.47, 0.67, 39.97], [0.33, 13.47, 39.97], [0.97, 12.18, 37.74], [-1.23, 2.19, 37.74], [-0.47, 0.67, 35.52], [0.33, 13.47, 35.51], [0.97, 12.18, 33.29], [-1.23, 2.19, 33.29], [-0.44, 0.61, 31.16], [0.33, 13.49, 31.08], [0.99, 12.23, 28.87], [-1.22, 2.17, 28.95], [4.53, 9.84, 27.3], [0.52, 13.32, 26.56], [-6.52, 7.98, 46.07], [-4.08, 7.89, 46.9], [-3.4, 6.52, 44.54], [-7.39, 9.7, 44.35], [-6.71, 8.34, 42.19], [-4.11, 7.95, 42.19], [-3.35, 6.43, 39.97], [-7.36, 9.63, 39.97], [-6.71, 8.34, 37.74], [-4.11, 7.95, 37.74], [-3.35, 6.43, 35.52], [-7.36, 9.63, 35.51], [-6.71, 8.34, 33.29], [-4.11, 7.95, 33.29], [-3.36, 6.45, 31.05], [-7.32, 9.61, 31.04], [-6.67, 8.32, 28.81], [-4.09, 7.91, 28.78], [-3.3, 6.37, 26.59], [-7.28, 9.44, 26.51], [0.2, 4.14, 46.07], [-6.96, 13.65, 46.9], [-6.28, 12.28, 44.54], [-0.67, 5.86, 44.35], [0.01, 4.5, 42.19], [-6.99, 13.71, 42.19], [-6.23, 12.19, 39.97], [-0.63, 5.79, 39.97], [0.01, 4.5, 37.74], [-6.99, 13.71, 37.74], [-6.23, 12.19, 35.52], [-0.63, 5.79, 35.51], [0.01, 4.5, 33.29], [-6.99, 13.71, 33.29], [-6.21, 12.19, 31.09], [-0.64, 5.81, 31.1], [-0.03, 4.51, 28.89], [-7.01, 13.72, 28.85], [-6.05, 11.78, 27.17], [-0.62, 5.64, 26.65]], "relaxed_positions_A": [[-2.41, 7.2, 6.86], [-4.8, 7.2, 7.27], [-2.41, 4.8, 7.27], [-0.01, 14.4, 9.21], [-2.4, 7.2, 9.07], [-2.4, 7.2, 11.56], [-4.8, 7.2, 11.56], [-2.4, 4.8, 11.56], [0.0, 14.4, 13.96], [-2.4, 7.2, 13.96], [-2.4, 7.2, 16.36], [-4.8, 7.2, 16.36], [-2.4, 4.8, 16.36], [0.0, 14.4, 18.76], [-2.4, 7.2, 18.76], [-2.26, 7.22, 21.08], [-4.56, 7.1, 20.91], [-2.35, 4.89, 20.9], [-0.22, 14.59, 23.12], [-3.73, 7.17, 24.63], [-2.41, 12.0, 6.86], [-4.8, 12.0, 7.27], [-2.41, 9.61, 7.27], [-4.81, 9.6, 9.21], [-2.4, 12.0, 9.07], [-2.4, 12.0, 11.56], [-4.8, 12.0, 11.56], [-2.4, 9.6, 11.56], [-4.8, 9.6, 13.96], [-2.4, 12.0, 13.96], [-2.4, 12.0, 16.36], [-4.8, 12.0, 16.36], [-2.4, 9.6, 16.36], [-4.8, 9.6, 18.76], [-2.4, 12.0, 18.76], [-2.33, 11.97, 21.17], [-4.66, 12.12, 21.19], [-2.7, 9.53, 20.91], [-4.87, 9.48, 23.29], [-2.32, 12.52, 23.46], [-2.41, 16.8, 6.86], [-4.8, 16.8, 7.27], [-2.41, 14.41, 7.27], [-4.81, 14.4, 9.21], [-2.4, 16.8, 9.07], [-2.4, 16.81, 11.56], [-4.8, 16.81, 11.56], [-2.4, 14.4, 11.56], [-4.8, 14.4, 13.96], [-2.4, 16.81, 13.96], [-2.4, 16.81, 16.36], [-4.8, 16.81, 16.36], [-2.4, 14.4, 16.36], [-4.8, 14.4, 18.76], [-2.4, 16.81, 18.76], [-2.39, 16.76, 21.13], [-4.67, 16.86, 21.02], [-2.49, 14.34, 20.89], [-4.66, 14.3, 23.37], [-2.69, 16.48, 23.45], [-7.21, 12.0, 6.86], [-0.0, 2.4, 7.27], [-7.21, 9.61, 7.27], [4.8, 9.6, 9.21], [-7.21, 12.0, 9.07], [-7.2, 12.0, 11.56], [0.0, 2.4, 11.56], [-7.2, 9.6, 11.56], [0.0, 0.0, 13.96], [-7.2, 12.0, 13.96], [-7.2, 12.0, 16.36], [0.0, 2.4, 16.36], [-7.2, 9.6, 16.36], [0.0, 0.0, 18.76], [-7.2, 12.0, 18.76], [-7.1, 12.02, 21.17], [0.14, 2.12, 21.05], [-7.11, 9.6, 21.2], [-9.43, 9.55, 23.18], [-7.15, 12.11, 23.55], [2.39, 7.2, 6.86], [-0.0, 7.2, 7.27], [2.39, 4.8, 7.27], [-0.01, 4.8, 9.21], [2.4, 7.2, 9.07], [2.4, 7.2, 11.56], [0.0, 7.2, 11.56], [2.4, 4.8, 11.56], [0.0, 4.8, 13.96], [2.4, 7.2, 13.96], [2.4, 7.2, 16.36], [0.0, 7.2, 16.36], [2.4, 4.8, 16.36], [0.0, 4.8, 18.76], [2.4, 7.2, 18.76], [2.23, 7.26, 21.18], [0.07, 7.19, 20.38], [2.16, 4.85, 21.09], [0.11, 4.48, 23.22], [0.91, 7.38, 23.14], [2.39, 12.0, 6.86], [-0.0, 12.0, 7.27], [2.39, 9.61, 7.27], [-0.01, 9.6, 9.21], [2.4, 12.0, 9.07], [2.4, 12.0, 11.56], [0.0, 12.0, 11.56], [2.4, 9.6, 11.56], [0.0, 9.6, 13.96], [2.4, 12.0, 13.96], [2.4, 12.0, 16.36], [0.0, 12.0, 16.36], [2.4, 9.6, 16.36], [0.0, 9.6, 18.76], [2.4, 12.0, 18.76], [-2.3, 2.39, 21.16], [0.15, 12.07, 21.34], [2.21, 9.67, 20.9], [0.24, 10.14, 23.75], [2.8, 11.47, 23.48], [-2.68, 9.88, 46.06], [-0.23, 9.8, 46.89], [0.45, 8.43, 44.54], [-3.54, 11.61, 44.34], [-2.86, 10.25, 42.19], [-0.27, 9.86, 42.19], [0.49, 8.33, 39.96], [-3.51, 11.54, 39.96], [-2.86, 10.25, 37.74], [-0.27, 9.86, 37.74], [0.49, 8.33, 35.51], [-3.51, 11.54, 35.51], [-2.86, 10.25, 33.28], [-0.27, 9.86, 33.28], [0.49, 8.36, 31.05], [-3.51, 11.52, 31.04], [-2.96, 10.27, 28.75], [-0.3, 9.91, 28.84], [0.71, 7.93, 27.24], [-3.45, 11.4, 26.44], [-5.56, 15.64, 46.06], [-3.11, 15.56, 46.89], [-2.43, 14.19, 44.54], [3.18, 7.76, 44.34], [-5.74, 16.01, 42.19], [-3.15, 15.62, 42.19], [-2.39, 14.1, 39.96], [3.21, 7.7, 39.96], [-5.74, 16.01, 37.74], [-3.15, 15.62, 37.74], [-2.39, 14.1, 35.51], [3.21, 7.7, 35.51], [-5.74, 16.01, 33.28], [-3.15, 15.62, 33.28], [-2.41, 14.09, 31.06], [3.21, 7.66, 31.01], [-5.75, 16.03, 28.72], [-3.14, 15.61, 28.81], [-2.12, 13.69, 27.12], [3.28, 7.56, 26.4], [1.16, 11.8, 46.06], [-1.19, 2.11, 46.89], [-0.51, 0.75, 44.54], [0.3, 13.53, 44.34], [0.98, 12.17, 42.19], [-1.23, 2.17, 42.19], [-0.47, 0.65, 39.96], [0.33, 13.46, 39.96], [0.98, 12.17, 37.74], [-1.23, 2.17, 37.74], [-0.47, 0.65, 35.51], [0.33, 13.46, 35.51], [0.98, 12.17, 33.28], [-1.23, 2.17, 33.28], [-0.45, 0.6, 31.12], [0.32, 13.48, 31.08], [0.97, 12.24, 28.84], [-1.23, 2.18, 28.92], [4.52, 9.86, 27.25], [0.51, 13.3, 26.52], [-6.52, 7.96, 46.06], [-4.08, 7.88, 46.89], [-3.39, 6.51, 44.54], [-7.38, 9.68, 44.34], [-6.7, 8.33, 42.19], [-4.11, 7.94, 42.19], [-3.35, 6.41, 39.96], [-7.35, 9.62, 39.96], [-6.7, 8.33, 37.74], [-4.11, 7.94, 37.74], [-3.35, 6.41, 35.51], [-7.35, 9.62, 35.51], [-6.7, 8.33, 33.28], [-4.11, 7.94, 33.28], [-3.36, 6.44, 31.03], [-7.33, 9.61, 31.05], [-6.68, 8.34, 28.79], [-4.1, 7.9, 28.77], [-3.33, 6.35, 26.57], [-7.29, 9.43, 26.48], [0.2, 4.12, 46.06], [-6.96, 13.64, 46.89], [-6.27, 12.27, 44.54], [-0.66, 5.84, 44.34], [0.02, 4.49, 42.19], [-6.99, 13.7, 42.19], [-6.23, 12.17, 39.96], [-0.63, 5.77, 39.96], [0.02, 4.49, 37.74], [-6.99, 13.7, 37.74], [-6.23, 12.17, 35.51], [-0.63, 5.77, 35.51], [0.02, 4.49, 33.28], [-6.99, 13.7, 33.28], [-6.23, 12.19, 31.06], [-0.63, 5.8, 31.1], [-0.04, 4.53, 28.86], [-7.02, 13.71, 28.82], [-6.1, 11.8, 27.07], [-0.63, 5.66, 26.62]], "largest_force_eV_per_A": 0.051}, "notes_on_the_results": {"warnings": ["Alone, the slab of CsPbF₃ carries a field, by which its bare levels were moved 0.13 eV.", "The joined cell has rearranged, moving an atom of F in CsPbF₃ by 1.7 Å, and another search could end elsewhere.", "The crystals have begun to react or mix, and the values include that. These atoms have lost at least half of their shortest bonds to their own crystal, and are bonded to the other: 1 F of CsPbF₃ (from Pb to Cd).", "The comparison with measurements had no search of the whole zone, and took every spin–orbit shift from r²SCAN, so it doesn't test how the edges of CsPbF₃ are found here."]}, "run_times": ["structure search with the learned potential PET-MAD and D3 (220 atoms): 560 s on 16 vCPUs (AMD EPYC).", "r²SCAN+rVV10 potentials and edges of a bulk crystal in our DFT code, 2 runs (4 to 5 atoms): 5 s each on 16 vCPUs (AMD EPYC).", "HSE06 band edges of a bulk crystal in our DFT code, 2 runs (4 to 5 atoms): 5 to 8 s each on 16 vCPUs (AMD EPYC).", "r²SCAN+rVV10 relaxation of a slab in our DFT code, 7 runs (100 to 220 atoms): 78 to 1,377 s each on 16 vCPUs (AMD EPYC, Intel Xeon).", "r²SCAN+rVV10 single point of a slab in our DFT code, 7 runs (100 to 220 atoms): 43 to 606 s each on 16 vCPUs (AMD EPYC, Intel Xeon).", "HSE06 band edges of CsPbF₃, at listed points and over the zone, in our DFT code (5 atoms): 9 s on 16 vCPUs (AMD EPYC).", "HSE06 band edges of CsPbF₃ over the zone, without and with spin–orbit coupling, each started from r²SCAN, in our DFT code (5 atoms): 24 s on 16 vCPUs (Intel Xeon).", "HSE06 band edges of CdZnTe₂, at listed points and over the zone, in our DFT code (4 atoms): 14 s on 16 vCPUs (Intel Xeon)."]}